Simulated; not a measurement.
{"property": "binding of a point defect to a dislocation", "host": "Au", "host_structure": "fcc", "dislocation": "1/2⟨110⟩ edge dislocation", "burgers_vector": "1/2⟨110⟩, 2.89 Å long", "line": "⟨112⟩", "glide_plane": "{111}", "defect": "Re in place of Au", "series": ["Substitutes for Au, and its vacancy, at the 1/2⟨110⟩ edge dislocation in Au, by defect", "Re in place of Au at the dislocations of Au, by dislocation", "Substitutional Re at the 1/2⟨110⟩ edge dislocation in fcc elements, by host"], "definition": "The defect's energy in the perfect crystal less that at its best place found at the core, each over the same cell without it, so that a positive value means attraction. The defect is defined by the atoms added and removed, and may take any shape.", "cell": "A periodic cell of 744 atoms, 10.0 Å long along the line, has two straight dislocations of opposite sign. Each lies 26 Å from the nearest other, and the cell was strained to cancel its mean normal stresses across the line, which leaves shear stresses of up to 0.5 GPa. Like dislocations repeat every 45 Å on a glide plane, which makes a split or spread core narrower than a lone one. One dislocation takes the defect.", "method": "Plane-wave PAW DFT in our DFT code, at 0 K, with no vibrations or spin–orbit coupling. Every run has a cutoff of 330 eV (the middle of its fade, and below the program's default for many elements), with our DFT code's larger frozen core for Au, and Gaussian smearing of 0.25 eV. PBEsol relaxed the structures, at its own lattice. The values in r²SCAN and RPBE are single points on those, scaled to each one's own volume. Each supercell's energy follows our DFT code's search for lower electronic states, magnetic ones included. The reference is a perfect supercell of 288 atoms with the same length along the line. Forces are under 0.02 eV/Å, with the atoms over 12 Å across the line from the defect held, on a 1×1×2 k-mesh that is shifted by a quarter step. Half-shifted meshes of 2×2×6 and 3×3×6 in the two cells, run from the same moments with no new search, change PBEsol's binding by -0.07 eV, which is added to each method's value. They also decide between places within 0.08 eV.", "search": "At the core the learned potential PET-MAD made 38 relaxations, from unlike sites and from random leaps. DFT relaxed 6 structures: the lowest of those and some sites picked for their strain or bonding. The perfect crystal was searched likewise, with 1 in DFT.", "known_errors": "This kind of calculation narrowly missed its check against measurements. r²SCAN gave 9 of 13 bindings within a factor of 1.5 (median error 18%), while H in Al, N in Fe, O in Ta and Ag in Al were 36 to 70% too weak. Differences between like cases had 13 of 16 signs right, but a median error of 53%, where 50% was allowed. That covers only the hosts Al, Fe, Ni, Cu, Ag, Ta and W. In a test with embedded-atom potentials, this cell bound a vacancy 16% more strongly in Al and 26% more strongly in Cu than a cell over twice as wide. In 5 DFT repeats, a line at least half as long again changed the binding by 0.015 eV (3%) on average. In 11 random cases, a search twice as wide and from another seed changed none by over 0.03 eV (3%). On nine bindings in Al, Cu, Mo and W, eight of them in smaller cells, r²SCAN in VASP differed by 0.012 eV (2%) on average, and by at most 0.035 eV (9%). On 27 in Al, Nb and Ta it differed by 0.029 eV (4%) on average, and most for Fe, whose moments differed too: by 0.12 eV (14%) in Ta, and by 0.23 eV in Nb, where our DFT code found no binding. In 58 tests of r²SCAN, PBEsol and RPBE on small cells, these settings gave forces within 0.5% of those at 600 eV with the default cores.", "doubts": ["Some of these results are doubtful; see the notes after them."], "binding_energy_eV": {"PBEsol": -0.02, "r²SCAN": -0.04, "RPBE": -0.02}, "agreement": "At least one is within 0.03 eV of zero, so the sign is unsure. They span 0.02 eV, or 75% of their mean size.", "by_place": {"about": "PBEsol's binding at each unlike place that it relaxed, on the relaxations' mesh, plus the finer meshes' change of the best place's binding. So the other rows can be 0.1 eV off.", "columns": ["x from the core's middle (Å)", "y", "the clean site's volume (% over the crystal's)", "nearest atoms", "binding (eV)"], "rows": [[0.0, -0.9, -1.0, "12 Au at 2.73–2.94 Å", -0.02], [15.3, -0.4, 0.0, "12 Au at 2.82–2.86 Å", 0.02, "between the dislocations"], [-1.4, -0.9, -1.1, "12 Au at 2.72–3.04 Å", -0.03], [-5.5, -0.9, -1.3, "11 Au at 2.72–2.87 Å", -0.04], [-4.2, -0.9, -1.4, "11 Au at 2.72–2.87 Å", -0.04], [-4.7, 1.6, 5.3, "12 Au at 2.75–3.28 Å", -0.29]]}, "structures_in_PBEsol": {"about": "Of the main states. Atoms are given in Å from the guest, with z along the line, and at the core y normal to {111}. The crystal's nearest neighbours are 2.89 Å apart. A Löwdin charge depends on its basis, and suits only a comparison of the two places.", "clean_core": {"atoms_unlike_the_crystal's_by_common_neighbour_analysis_in_5.00_ang_of_line": {"hcp": 10, "other": 9}}, "at_the_core": {"ang_from_the_core's_middle": 0.9, "side": "the extra half-plane's (compressed)", "clean_site's_Voronoi_volume_percent_over_the_crystal's": -1.0, "nearest_atoms": "12 Au at 2.73–2.94 Å", "ang_off_its_site": 0.05, "host_atoms_that_moved_over_0.3_bonds": 0, "Lowdin_charge_e": -0.24, "moment_added_to_the_cell_muB": 0.0, "atoms": ["Re 0.00 0.00 0.00", "Au -2.73 0.03 0.05", "Au 2.73 0.03 0.05", "Au 0.00 2.35 1.51", "Au -1.36 0.02 -2.46", "Au 1.36 0.02 -2.46", "Au -1.37 0.03 2.46", "Au 1.37 0.03 2.46", "Au -1.39 -2.35 -0.73", "Au 1.39 -2.36 -0.73", "Au 0.00 -2.36 1.72", "Au 1.46 2.36 -0.95", "Au -1.46 2.37 -0.95", "Au 0.00 -2.42 -3.27", "Au -2.82 -2.42 1.81", "Au 2.82 -2.43 1.81", "Au 3.17 2.41 1.47", "Au -3.18 2.42 1.46", "Au 0.00 2.40 -3.53"]}, "in_the_perfect_crystal": {"nearest_atoms": "12 Au at 2.83–2.84 Å", "ang_off_its_site": 0.01, "host_atoms_that_moved_over_0.3_bonds": 0, "Lowdin_charge_e": -0.24, "moment_added_to_the_cell_muB": 0.0, "atoms": ["Re 0.00 0.00 0.00", "Au 0.00 -2.32 1.63", "Au 0.00 2.32 -1.63", "Au 1.42 -2.31 -0.83", "Au -1.42 2.31 0.83", "Au 2.84 0.00 0.00", "Au -1.42 0.00 2.46", "Au -2.84 0.00 0.00", "Au -1.42 -2.31 -0.83", "Au 1.42 0.01 -2.46", "Au 1.42 2.32 0.83", "Au 1.42 0.00 2.46", "Au -1.42 0.00 -2.46", "Au -2.91 -2.38 1.67", "Au 2.91 -2.37 1.67", "Au -2.91 2.38 -1.68", "Au 2.91 2.38 -1.68", "Au 0.00 2.38 3.37", "Au 0.00 -2.37 -3.37"]}}, "notes_on_the_results": {"doubts": ["The defect's moment at the core is 2.1 μB in r²SCAN and 1.6 μB in RPBE, but its structure was relaxed with 0.0.", "The defect's moment in the perfect crystal is 2.3 μB in r²SCAN and 1.9 μB in RPBE, but its structure was relaxed with 0.0.", "The defect is hardly bound or is repelled, so the value is only that of the best place tried, 1 Å from the core's middle, and would tend to zero farther out."]}, "run_times": ["PBEsol relaxation of the host alone in the dipole's cell, with a search for lower electronic states, in our DFT code (744 atoms): 308 s on one H100.", "a search of a defect's sites and shapes, with the learned potential PET-MAD, 2 runs (288 to 744 atoms): 157 to 299 s each on 16 vCPUs (AMD EPYC 9755).", "PBEsol relaxation of the defect in the dipole's cell, with a search for lower electronic states, in our DFT code, 6 runs (744 atoms): 307 to 441 s each on one H100.", "PBEsol single point of the host alone in the dipole's cell, on a finer mesh, in our DFT code (744 atoms): 249 s on one H100.", "PBEsol single point of the defect in the dipole's cell, on a finer mesh, in our DFT code, 3 runs (744 atoms): 197 to 275 s each on one H100.", "r²SCAN single point of the defect in the dipole's cell, with a search for lower electronic states, in our DFT code (744 atoms): 403 s on one H100.", "r²SCAN single point of the host alone in the dipole's cell, with a search for lower electronic states, in our DFT code (744 atoms): 338 s on one H100.", "RPBE single point of the defect in the dipole's cell, with a search for lower electronic states, in our DFT code (744 atoms): 335 s on one H100.", "RPBE single point of the host alone in the dipole's cell, with a search for lower electronic states, in our DFT code (744 atoms): 200 s on one H100.", "PBEsol relaxation of the host alone in the perfect supercell, with a search for lower electronic states, in our DFT code (288 atoms): 30 s on one H100.", "PBEsol relaxation of the defect in the perfect supercell, with a search for lower electronic states, in our DFT code (288 atoms): 44 s on one H100.", "PBEsol single point of the host alone in the perfect supercell, on a finer mesh, in our DFT code (288 atoms): 30 s on one H100.", "PBEsol single point of the defect in the perfect supercell, on a finer mesh, in our DFT code (288 atoms): 36 s on one H100.", "r²SCAN single point of the defect in the perfect supercell, with a search for lower electronic states, in our DFT code (288 atoms): 53 s on one H100.", "r²SCAN single point of the host alone in the perfect supercell, with a search for lower electronic states, in our DFT code (288 atoms): 42 s on one H100.", "RPBE single point of the defect in the perfect supercell, with a search for lower electronic states, in our DFT code (288 atoms): 39 s on one H100.", "RPBE single point of the host alone in the perfect supercell, with a search for lower electronic states, in our DFT code (288 atoms): 31 s on one H100."]}